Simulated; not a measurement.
{"series": "Diffusion of Se along the Σ5 (210)[001] symmetric tilt boundary of metals", "what_changes": "the host", "about": "These values are gathered from the members' own records, and the series may have further members that aren't given here. A pair of members is compared in the methods that have both. The methods disagree on it if two put it in opposite orders, each by more than any stated margin, and it's otherwise too close to tell if one is within that margin. Signs are counted likewise. A percentage is null where the mean size is within the margin. Agreement between methods doesn't show that they're right.", "quantities": [{"quantity": "activation energy in the easiest direction, in eV", "methods_and_checks": ["r²SCAN forms and saddles in the DFT code, from a learned potential's search, with the other methods as single points on those structures, scaled to their own lattices. They're at 0 K, with one defect in a small periodic cell. Each activation energy counts from the lowest state in its own cell, so a boundary that binds the mover can have a higher one than the crystal and still carry more. H, B, C, N and O were made to travel only as interstitials. This sort missed its lab check, of activation energies in metals. Differences between guests in one metal were off by 0.41 eV, or 148% of their measured size. Differences between metals' self-diffusion were off by 0.50 eV, or 54% of their measured size. Most guests' measurements are of the triple product, which includes segregation, and were compared with the route's top over the guest in the perfect crystal. The median of three of our higher-energy boundaries stood for a polycrystal. Each was taken in its easiest direction, though a real polycrystal needs the harder ones too."], "members": [{"member": "Cu (fcc)", "note": "For Se in place of Cu, with one Cu vacancy, at the boundary: its highest hop along [001] moves 7 atoms at once, by 8.4 Å in all, in a cell only 8.8 Å wide, so its barrier may depend on that width.", "r²SCAN": 1.05, "PBEsol": 1.01, "RPBE": 0.86}, {"member": "Mo (bcc)", "note": "For Se as an interstitial, or on a site beside an interstitial Mo atom, at the boundary: its highest hop along [001] moves 6 atoms at once, by 6.6 Å in all, in a cell only 7.0 Å wide, so its barrier may depend on that width.", "r²SCAN": 1.78, "PBEsol": 1.94, "RPBE": 1.74}, {"member": "Rh (fcc)", "r²SCAN": 1.36, "PBEsol": 1.48, "RPBE": 1.24}, {"member": "Ag (fcc)", "note": "This cell has three times the area of our usual one for this boundary, in which a defect can join its own image, so other movers' values in that one aren't strictly comparable.", "r²SCAN": 0.75, "PBEsol": 0.86, "RPBE": 0.61}, {"member": "Ir (fcc)", "r²SCAN": 1.79, "PBEsol": 1.79, "RPBE": 1.62}], "agreement": {"margin": 0.05, "all methods": {"on_each_member's_sign": {"agree": 5, "disagree": 0}, "on_each_pair's_order": {"agree": 9, "disagree": 0, "too_close_to_tell": 1}}, "PBEsol against r²SCAN": {"on_each_member's_sign": {"agree": 5, "disagree": 0}, "on_each_pair's_order": {"agree": 9, "disagree": 0, "too_close_to_tell": 1}, "mean_difference": 0.07, "mean_absolute_difference_as_percent_of_the_mean_size": 6.4, "mean_absolute_difference_in_changes_between_members_as_percent_of_their_mean_size": 18.5}, "RPBE against r²SCAN": {"on_each_member's_sign": {"agree": 5, "disagree": 0}, "on_each_pair's_order": {"agree": 9, "disagree": 0, "too_close_to_tell": 1}, "mean_difference": -0.132, "mean_absolute_difference_as_percent_of_the_mean_size": 9.8, "mean_absolute_difference_in_changes_between_members_as_percent_of_their_mean_size": 12.5}}}, {"quantity": "segregation energy of the lowest state, in eV (negative where it's bound)", "methods_and_checks": ["r²SCAN forms and saddles in the DFT code, from a learned potential's search, with the other methods as single points on those structures, scaled to their own lattices. They're at 0 K, with one defect in a small periodic cell. Each activation energy counts from the lowest state in its own cell, so a boundary that binds the mover can have a higher one than the crystal and still carry more. H, B, C, N and O were made to travel only as interstitials. This sort missed its lab check, of activation energies in metals. Differences between guests in one metal were off by 0.41 eV, or 148% of their measured size. Differences between metals' self-diffusion were off by 0.50 eV, or 54% of their measured size. Most guests' measurements are of the triple product, which includes segregation, and were compared with the route's top over the guest in the perfect crystal. The median of three of our higher-energy boundaries stood for a polycrystal. Each was taken in its easiest direction, though a real polycrystal needs the harder ones too."], "members": [{"member": "Cu (fcc)", "note": "For Se in place of Cu, with one Cu vacancy, at the boundary: its highest hop along [001] moves 7 atoms at once, by 8.4 Å in all, in a cell only 8.8 Å wide, so its barrier may depend on that width.", "r²SCAN": -0.95, "PBEsol": -0.85, "RPBE": -0.77}, {"member": "Mo (bcc)", "note": "For Se as an interstitial, or on a site beside an interstitial Mo atom, at the boundary: its highest hop along [001] moves 6 atoms at once, by 6.6 Å in all, in a cell only 7.0 Å wide, so its barrier may depend on that width.", "r²SCAN": -1.87, "PBEsol": -1.65, "RPBE": -1.65}, {"member": "Rh (fcc)", "r²SCAN": -1.52, "PBEsol": -1.51, "RPBE": -1.35}, {"member": "Ag (fcc)", "note": "This cell has three times the area of our usual one for this boundary, in which a defect can join its own image, so other movers' values in that one aren't strictly comparable.", "r²SCAN": -0.42, "PBEsol": -0.46, "RPBE": -0.35}, {"member": "Ir (fcc)", "r²SCAN": -1.74, "PBEsol": -1.62, "RPBE": -1.51}], "agreement": {"margin": 0.05, "all methods": {"on_each_member's_sign": {"agree": 5, "disagree": 0}, "on_each_pair's_order": {"agree": 9, "disagree": 0, "too_close_to_tell": 1}}, "PBEsol against r²SCAN": {"on_each_member's_sign": {"agree": 5, "disagree": 0}, "on_each_pair's_order": {"agree": 9, "disagree": 0, "too_close_to_tell": 1}, "mean_difference": 0.082, "mean_absolute_difference_as_percent_of_the_mean_size": 7.5, "mean_absolute_difference_in_changes_between_members_as_percent_of_their_mean_size": 17.1}, "RPBE against r²SCAN": {"on_each_member's_sign": {"agree": 5, "disagree": 0}, "on_each_pair's_order": {"agree": 10, "disagree": 0}, "mean_difference": 0.174, "mean_absolute_difference_as_percent_of_the_mean_size": 13.4, "mean_absolute_difference_in_changes_between_members_as_percent_of_their_mean_size": 10.0}}}, {"quantity": "activation energy in the easiest direction less the perfect crystal's, in eV", "methods_and_checks": ["r²SCAN forms and saddles in the DFT code, from a learned potential's search, with the other methods as single points on those structures, scaled to their own lattices. They're at 0 K, with one defect in a small periodic cell. Each activation energy counts from the lowest state in its own cell, so a boundary that binds the mover can have a higher one than the crystal and still carry more. H, B, C, N and O were made to travel only as interstitials. This sort missed its lab check, of activation energies in metals. Differences between guests in one metal were off by 0.41 eV, or 148% of their measured size. Differences between metals' self-diffusion were off by 0.50 eV, or 54% of their measured size. Most guests' measurements are of the triple product, which includes segregation, and were compared with the route's top over the guest in the perfect crystal. The median of three of our higher-energy boundaries stood for a polycrystal. Each was taken in its easiest direction, though a real polycrystal needs the harder ones too."], "members": [{"member": "Cu (fcc)", "note": "For Se in place of Cu, with one Cu vacancy, at the boundary: its highest hop along [001] moves 7 atoms at once, by 8.4 Å in all, in a cell only 8.8 Å wide, so its barrier may depend on that width.", "r²SCAN": -0.54, "PBEsol": -0.72, "RPBE": -0.52}, {"member": "Mo (bcc)", "note": "For Se as an interstitial, or on a site beside an interstitial Mo atom, at the boundary: its highest hop along [001] moves 6 atoms at once, by 6.6 Å in all, in a cell only 7.0 Å wide, so its barrier may depend on that width.", "r²SCAN": -2.27, "PBEsol": -2.01, "RPBE": -1.93}, {"member": "Rh (fcc)", "r²SCAN": -1.27, "PBEsol": -1.55, "RPBE": -1.24}, {"member": "Ag (fcc)", "note": "This cell has three times the area of our usual one for this boundary, in which a defect can join its own image, so other movers' values in that one aren't strictly comparable.", "r²SCAN": -0.46, "PBEsol": -0.61, "RPBE": -0.35}, {"member": "Ir (fcc)", "r²SCAN": -1.33, "PBEsol": -1.79, "RPBE": -1.45}], "agreement": {"margin": 0.05, "all methods": {"on_each_member's_sign": {"agree": 5, "disagree": 0}, "on_each_pair's_order": {"agree": 10, "disagree": 0}}, "PBEsol against r²SCAN": {"on_each_member's_sign": {"agree": 5, "disagree": 0}, "on_each_pair's_order": {"agree": 10, "disagree": 0}, "mean_difference": -0.162, "mean_absolute_difference_as_percent_of_the_mean_size": 22.7, "mean_absolute_difference_in_changes_between_members_as_percent_of_their_mean_size": 35.6}, "RPBE against r²SCAN": {"on_each_member's_sign": {"agree": 5, "disagree": 0}, "on_each_pair's_order": {"agree": 10, "disagree": 0}, "mean_difference": 0.076, "mean_absolute_difference_as_percent_of_the_mean_size": 10.6, "mean_absolute_difference_in_changes_between_members_as_percent_of_their_mean_size": 22.9}}}, {"quantity": "activation energy of that mover's dilute flux in the easiest direction less the perfect crystal's, in eV (with the segregation energy counted)", "methods_and_checks": ["r²SCAN forms and saddles in the DFT code, from a learned potential's search, with the other methods as single points on those structures, scaled to their own lattices. They're at 0 K, with one defect in a small periodic cell. Each activation energy counts from the lowest state in its own cell, so a boundary that binds the mover can have a higher one than the crystal and still carry more. H, B, C, N and O were made to travel only as interstitials. This sort missed its lab check, of activation energies in metals. Differences between guests in one metal were off by 0.41 eV, or 148% of their measured size. Differences between metals' self-diffusion were off by 0.50 eV, or 54% of their measured size. Most guests' measurements are of the triple product, which includes segregation, and were compared with the route's top over the guest in the perfect crystal. The median of three of our higher-energy boundaries stood for a polycrystal. Each was taken in its easiest direction, though a real polycrystal needs the harder ones too."], "members": [{"member": "Cu (fcc)", "note": "For Se in place of Cu, with one Cu vacancy, at the boundary: its highest hop along [001] moves 7 atoms at once, by 8.4 Å in all, in a cell only 8.8 Å wide, so its barrier may depend on that width.", "r²SCAN": -1.49, "PBEsol": -1.58, "RPBE": -1.29}, {"member": "Mo (bcc)", "note": "For Se as an interstitial, or on a site beside an interstitial Mo atom, at the boundary: its highest hop along [001] moves 6 atoms at once, by 6.6 Å in all, in a cell only 7.0 Å wide, so its barrier may depend on that width.", "r²SCAN": -4.15, "PBEsol": -3.66, "RPBE": -3.58}, {"member": "Rh (fcc)", "r²SCAN": -2.79, "PBEsol": -3.06, "RPBE": -2.6}, {"member": "Ag (fcc)", "note": "This cell has three times the area of our usual one for this boundary, in which a defect can join its own image, so other movers' values in that one aren't strictly comparable.", "r²SCAN": -0.87, "PBEsol": -1.08, "RPBE": -0.7}, {"member": "Ir (fcc)", "r²SCAN": -3.07, "PBEsol": -3.41, "RPBE": -2.96}], "agreement": {"margin": 0.05, "all methods": {"on_each_member's_sign": {"agree": 5, "disagree": 0}, "on_each_pair's_order": {"agree": 10, "disagree": 0}}, "PBEsol against r²SCAN": {"on_each_member's_sign": {"agree": 5, "disagree": 0}, "on_each_pair's_order": {"agree": 10, "disagree": 0}, "mean_difference": -0.084, "mean_absolute_difference_as_percent_of_the_mean_size": 11.3, "mean_absolute_difference_in_changes_between_members_as_percent_of_their_mean_size": 22.6}, "RPBE against r²SCAN": {"on_each_member's_sign": {"agree": 5, "disagree": 0}, "on_each_pair's_order": {"agree": 10, "disagree": 0}, "mean_difference": 0.248, "mean_absolute_difference_as_percent_of_the_mean_size": 10.0, "mean_absolute_difference_in_changes_between_members_as_percent_of_their_mean_size": 11.7}}}]}